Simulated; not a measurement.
{"series": "Wet etching by HF with acetic acid, with 3 further water molecules: Si–SiH₃, with OH or SiH₃ on the centre", "what_changes": "the number of SiH₃ groups on the centre", "about": "These values are gathered from the members' own records, and the series may have further members that aren't given here. A pair of members is compared in the methods that have both. The methods disagree on it if two put it in opposite orders, each by more than any stated margin, and it's otherwise too close to tell if one is within that margin. Signs are counted likewise. A percentage is null where the mean size is within the margin. Agreement between methods doesn't show that they're right.", "quantities": [{"quantity": "the free-energy barrier at 25 °C, in kJ/mol, as the largest rise from the separate reactants, their complex or an intermediate", "methods_and_checks": ["Each cluster is a free molecule, whose name gives the bond that breaks after a dash, or as atoms 1 and 2 of its SMILES, and one step's rate isn't a film's etch rate. The functionals' values are def2-TZVPD single points by PySCF 2.15.1, in SMD water unless another continuum is named, on B3LYP-D4's structures, which a learned potential proposed, and with B3LYP-D4's vibrations. Any CCSD(T) is Psi4 1.11's DLPNO, with MP2's correction to the basis limit and ωB97M-V's solvation. The separate reactants are the cluster alone, and the etchant with its waters, each at 1 mol/L but for water, which is pure. Every method's barrier is along the path whose top is the lowest found by ωB97M-V, though it may start from a minimum beside that path, and every method's highest free energy is on that same path, which needn't be the lowest by the other methods. These calculations missed their check against measurements. ωB97M-V's barriers are 13 kJ/mol (17%) off on average for molecules in water, and order 49 of 53 clearly different pairs rightly, but its differences are about as far off as the measured ones are large. Against films' etch rates it's 27 kJ/mol (30%) off for Si, Ge and their compounds, and 44 (54%) too low for metals' oxides. It orders only 24 of 35 clear pairs of films rightly, and wrongly makes nitride faster than silica in dilute HF, and Ge slower than Si in H₂O₂.", "The etchant's parts start together, and the cost of bringing them together from a dilute bath is left out."], "members": [{"member": "Si(OH)₃–SiH₃", "note": "Associative. Its zero leaves out the coming together of C₂H₄O₂ and HF from a dilute bath, whose free energy is +5 kJ/mol by ωB97M-V at 1 mol/L, from three waters round each.", "ωB97M-V": 68.1, "PBE0-D3(BJ)": 70.1, "r²SCAN-D4": 67.2, "LC-ωPBE-D3(BJ)": 87.4, "ωB97M-V in C-PCM": 78.5}, {"member": "Si(SiH₃)(OH)₂–SiH₃", "note": "Associative. Its zero leaves out the coming together of C₂H₄O₂ and HF from a dilute bath, whose free energy is +5 kJ/mol by ωB97M-V at 1 mol/L, from three waters round each.", "ωB97M-V": 66.8, "PBE0-D3(BJ)": 68.0, "r²SCAN-D4": 61.8, "LC-ωPBE-D3(BJ)": 82.0, "ωB97M-V in C-PCM": 80.4}, {"member": "Si(SiH₃)₂(OH)–SiH₃", "note": "Associative. Its zero leaves out the coming together of C₂H₄O₂ and HF from a dilute bath, whose free energy is +5 kJ/mol by ωB97M-V at 1 mol/L, from three waters round each.", "ωB97M-V": 86.7, "PBE0-D3(BJ)": 92.5, "r²SCAN-D4": 87.6, "LC-ωPBE-D3(BJ)": 101.4, "ωB97M-V in C-PCM": 95.4}], "agreement": {"margin": 4.0, "all methods": {"on_each_member's_sign": {"agree": 3, "disagree": 0}, "on_each_pair's_order": {"agree": 2, "disagree": 0, "too_close_to_tell": 1}}, "PBE0-D3(BJ) against ωB97M-V": {"on_each_member's_sign": {"agree": 3, "disagree": 0}, "on_each_pair's_order": {"agree": 2, "disagree": 0, "too_close_to_tell": 1}, "mean_difference": 3.0, "mean_absolute_difference_as_percent_of_the_mean_size": 4.1, "mean_absolute_difference_in_changes_between_members_as_percent_of_their_mean_size": 23.1}, "r²SCAN-D4 against ωB97M-V": {"on_each_member's_sign": {"agree": 3, "disagree": 0}, "on_each_pair's_order": {"agree": 2, "disagree": 0, "too_close_to_tell": 1}, "mean_difference": -1.67, "mean_absolute_difference_as_percent_of_the_mean_size": 3.1, "mean_absolute_difference_in_changes_between_members_as_percent_of_their_mean_size": 29.6}, "LC-ωPBE-D3(BJ) against ωB97M-V": {"on_each_member's_sign": {"agree": 3, "disagree": 0}, "on_each_pair's_order": {"agree": 2, "disagree": 0, "too_close_to_tell": 1}, "mean_difference": 16.4, "mean_absolute_difference_as_percent_of_the_mean_size": 22.2, "mean_absolute_difference_in_changes_between_members_as_percent_of_their_mean_size": 23.1}, "ωB97M-V in C-PCM against ωB97M-V": {"on_each_member's_sign": {"agree": 3, "disagree": 0}, "on_each_pair's_order": {"agree": 2, "disagree": 0, "too_close_to_tell": 1}, "mean_difference": 10.9, "mean_absolute_difference_as_percent_of_the_mean_size": 14.8, "mean_absolute_difference_in_changes_between_members_as_percent_of_their_mean_size": 24.6}}}, {"quantity": "the path's highest free energy above the separate reactants at 25 °C, in kJ/mol", "methods_and_checks": ["Each cluster is a free molecule, whose name gives the bond that breaks after a dash, or as atoms 1 and 2 of its SMILES, and one step's rate isn't a film's etch rate. The functionals' values are def2-TZVPD single points by PySCF 2.15.1, in SMD water unless another continuum is named, on B3LYP-D4's structures, which a learned potential proposed, and with B3LYP-D4's vibrations. Any CCSD(T) is Psi4 1.11's DLPNO, with MP2's correction to the basis limit and ωB97M-V's solvation. The separate reactants are the cluster alone, and the etchant with its waters, each at 1 mol/L but for water, which is pure. Every method's barrier is along the path whose top is the lowest found by ωB97M-V, though it may start from a minimum beside that path, and every method's highest free energy is on that same path, which needn't be the lowest by the other methods. These calculations missed their check against measurements. ωB97M-V's barriers are 13 kJ/mol (17%) off on average for molecules in water, and order 49 of 53 clearly different pairs rightly, but its differences are about as far off as the measured ones are large. Against films' etch rates it's 27 kJ/mol (30%) off for Si, Ge and their compounds, and 44 (54%) too low for metals' oxides. It orders only 24 of 35 clear pairs of films rightly, and wrongly makes nitride faster than silica in dilute HF, and Ge slower than Si in H₂O₂.", "The etchant's parts start together, and the cost of bringing them together from a dilute bath is left out."], "members": [{"member": "Si(OH)₃–SiH₃", "ωB97M-V": 68.1, "PBE0-D3(BJ)": 70.1, "r²SCAN-D4": 67.2, "LC-ωPBE-D3(BJ)": 87.4, "ωB97M-V in C-PCM": 78.5}, {"member": "Si(SiH₃)(OH)₂–SiH₃", "ωB97M-V": 66.8, "PBE0-D3(BJ)": 68.0, "r²SCAN-D4": 61.8, "LC-ωPBE-D3(BJ)": 82.0, "ωB97M-V in C-PCM": 80.4}, {"member": "Si(SiH₃)₂(OH)–SiH₃", "ωB97M-V": 86.7, "PBE0-D3(BJ)": 92.5, "r²SCAN-D4": 87.6, "LC-ωPBE-D3(BJ)": 101.4, "ωB97M-V in C-PCM": 95.4}], "agreement": {"margin": 4.0, "all methods": {"on_each_member's_sign": {"agree": 3, "disagree": 0}, "on_each_pair's_order": {"agree": 2, "disagree": 0, "too_close_to_tell": 1}}, "PBE0-D3(BJ) against ωB97M-V": {"on_each_member's_sign": {"agree": 3, "disagree": 0}, "on_each_pair's_order": {"agree": 2, "disagree": 0, "too_close_to_tell": 1}, "mean_difference": 3.0, "mean_absolute_difference_as_percent_of_the_mean_size": 4.1, "mean_absolute_difference_in_changes_between_members_as_percent_of_their_mean_size": 23.1}, "r²SCAN-D4 against ωB97M-V": {"on_each_member's_sign": {"agree": 3, "disagree": 0}, "on_each_pair's_order": {"agree": 2, "disagree": 0, "too_close_to_tell": 1}, "mean_difference": -1.67, "mean_absolute_difference_as_percent_of_the_mean_size": 3.1, "mean_absolute_difference_in_changes_between_members_as_percent_of_their_mean_size": 29.6}, "LC-ωPBE-D3(BJ) against ωB97M-V": {"on_each_member's_sign": {"agree": 3, "disagree": 0}, "on_each_pair's_order": {"agree": 2, "disagree": 0, "too_close_to_tell": 1}, "mean_difference": 16.4, "mean_absolute_difference_as_percent_of_the_mean_size": 22.2, "mean_absolute_difference_in_changes_between_members_as_percent_of_their_mean_size": 23.1}, "ωB97M-V in C-PCM against ωB97M-V": {"on_each_member's_sign": {"agree": 3, "disagree": 0}, "on_each_pair's_order": {"agree": 2, "disagree": 0, "too_close_to_tell": 1}, "mean_difference": 10.9, "mean_absolute_difference_as_percent_of_the_mean_size": 14.8, "mean_absolute_difference_in_changes_between_members_as_percent_of_their_mean_size": 24.6}}}]}